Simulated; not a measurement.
{"property": "segregation of a dopant, solute or vacancy to a planar fault", "host": "W", "host_structure": "bcc", "fault": "top of the slip by 1/2[1 -1 1] on (1 1 0)", "guest": "Ca on a site of W", "series": ["Guests on sites of W at the top of the slip by 1/2[1 -1 1] on (1 1 0) in bcc W"], "definition": "A segregation energy is that of the cell with the guest at a site, less that with it at the reference, 10.2 Å from the fault's middle. A negative one means that the fault binds the guest. The crystal has slipped by 0.50 of the vector, where its energy is highest, so a negative one lowers the barrier to slip.", "method": "r²SCAN, with plane waves and PAW, in a fixed periodic cell of 120 sites, in which the faults lie 23 Å apart and the guest 9.0 Å from its images. The learned potential PET-MAD, which knows no charge, relaxed 15 starts, with the guest or its neighbours pushed off each site. r²SCAN relaxed every atom, from each ideal site, keeping each start's symmetry, with each atomic plane's centre held sideways. The plane waves faded out smoothly about a cutoff of 330 eV, with Gaussian smearing of 0.2 eV, and energies are taken to zero width. It was relaxed on 4×3×1 k-points, and its energy is on 7×6×2 (generalised). The DFT code's search for lower electronic states ran on each final structure, on the coarser mesh, and included magnetic ones. PBEsol and RPBE repeated the main sites as single points on r²SCAN's structures, at 330 and 330 eV. The structures were scaled by 0.995 for PBEsol and 1.009 for RPBE, which brings the pure host to that functional's own volume. There is no spin–orbit coupling, and no vibration or temperature. Neighbours are listed out to 3.35 Å, or to 1.22 times the nearest one's distance if that is more.", "known_errors": "These segregation energies haven't been checked against measurements. Wider or longer cells, or denser k-meshes, moved the energies of ten substitutional solutes in nonmagnetic elemental metals by 0.005 eV (5%) on average, and at most by 0.02. Larger cells weren't tried in compounds. A search with three times the starts and no symmetry changed one of 13 cases drawn at random, none of them an interstitial, by over 0.01 eV. That was Ni in TiN, by 0.06, which can leave its site in several directions. A metal's expansion is an estimate, corrected by the finer mesh's stress and a guessed stiffness, and can differ by 0.05 Å from its relaxed structure's.", "doubts": ["Some of these results are doubtful; see the notes after them."], "segregation_energy_on_the_site_nearest_the_fault's_middle_eV": {"r2SCAN": -0.881, "PBEsol": -0.673, "RPBE": -0.726}, "agreement": "The methods agree on the sign. They span 0.208, or 27% of their mean size.", "sites": [{"height_ang": -1.22, "segregation_energy_eV": {"r2SCAN": -0.881, "PBEsol": -0.673, "RPBE": -0.726}, "r2SCAN": {"without_the_guest": {"neighbours_ang": "6 W at 2.744, 2 W at 2.796, 4 W at 3.169", "bader_charge_e": 0.0}, "neighbours_ang": "2 W at 2.806, 2 W at 2.836, 2 W at 2.881, 2 W at 2.898, 2 W at 3.202, 2 W at 3.244", "move_off_the_site_ang": 0.12, "bader_charge_e": 1.09, "segregation_on_the_coarser_mesh_eV": -0.954}}, {"height_ang": -3.46, "segregation_energy_eV": {"r2SCAN": 0.0, "PBEsol": 0.066, "RPBE": 0.04}, "r2SCAN": {"without_the_guest": {"neighbours_ang": "2 W at 2.738, 6 W at 2.744, 2 W at 3.164, 4 W at 3.169", "bader_charge_e": 0.0}, "neighbours_ang": "4 W at 2.810, 3 W at 2.824, 1 W at 2.829, 2 W at 3.172, 4 W at 3.184", "move_off_the_site_ang": 0.02, "bader_charge_e": 1.06, "segregation_on_the_coarser_mesh_eV": -0.023}}, {"height_ang": -5.69, "segregation_energy_eV": {"r2SCAN": 0.062}, "r2SCAN": {"without_the_guest": {"neighbours_ang": "2 W at 2.738, 6 W at 2.744, 4 W at 3.166, 2 W at 3.169", "bader_charge_e": 0.0}, "neighbours_ang": "6 W at 2.809, 2 W at 2.818, 2 W at 3.172, 4 W at 3.182", "move_off_the_site_ang": 0.01, "bader_charge_e": 1.06, "segregation_on_the_coarser_mesh_eV": 0.057}}, {"height_ang": -7.93, "segregation_energy_eV": {"r2SCAN": 0.035}, "r2SCAN": {"without_the_guest": {"neighbours_ang": "8 W at 2.745, 6 W at 3.169", "bader_charge_e": 0.0}, "neighbours_ang": "5 W at 2.811, 3 W at 2.816, 5 W at 3.179, 1 W at 3.184", "move_off_the_site_ang": 0.0, "bader_charge_e": 1.06, "segregation_on_the_coarser_mesh_eV": 0.038}}, {"height_ang": -10.18, "role": "the reference", "stands_at_eV": 0.0, "r2SCAN": {"without_the_guest": {"neighbours_ang": "8 W at 2.744, 6 W at 3.169", "bader_charge_e": 0.0}, "neighbours_ang": "4 W at 2.811, 4 W at 2.815, 5 W at 3.179, 1 W at 3.183", "move_off_the_site_ang": 0.0, "bader_charge_e": 1.06}}], "change_in_the_fault's_energy_for_each_percent_of_those_sites_mJ_per_m2": {"about": "It's an estimate for dilute guests spread at random, with no segregation. One part sums the energies on the 6 atomic planes of W nearest the fault, and is uncertain by about 4.7, from the reference alone. The other is from the clean fault's energies in the DFT code under biaxial strains of ±2%, as each per cent changes the lattice by +0.106%, taken as alike along all axes.", "r2SCAN": -34.9, "its_parts": {"from_the_sites": -37.0, "from_the_lattice": 2.0}}, "relaxation_volume_at_the_reference_from_the_cell's_pressure_r2SCAN_ang3": 5.1, "clean_fault_r2SCAN": {"energy_mJ_per_m2": 1942, "expansion_along_the_normal_ang": 0.18, "volume_for_each_site_ang3": 16.04}, "perfect_crystal_r2SCAN": {"space_group": "Im-3m (229)", "unstrained_cell_to_which_the_indices_refer": {"a_ang": 3.169, "b_ang": 3.169, "c_ang": 3.169, "alpha": 90.0, "beta": 90.0, "gamma": 90.0}, "bulk_modulus_at_fixed_shape_and_sites_GPa": 319}, "structures_r2SCAN": {"about": "The atoms are those nearest the guest, in Å from it, with z along the fault's normal.", "cell_ang": [[7.318, -5.175, 0.0], [1.83, 10.35, 0.0], [0.457, -1.294, 22.59]], "at_a_height_of_-1.22_ang": ["Ca 0.000 0.000 0.000", "W 1.422 -0.001 2.418", "W -1.427 -0.004 2.418", "W 2.833 0.009 -0.056", "W -2.837 -0.016 -0.058", "W 0.920 1.316 -2.389", "W -0.924 -1.320 -2.389", "W -0.948 2.734 -0.141", "W 0.942 -2.740 -0.140", "W 1.830 2.622 -0.136", "W -1.835 -2.623 -0.136", "W 1.821 -1.289 -2.354", "W -1.825 1.285 -2.354", "W 0.475 2.574 2.314", "W -0.480 -2.581 2.314", "W 2.277 -2.555 2.299", "W -2.280 2.553 2.301", "W -3.662 2.587 -0.145", "W 3.657 1.292 -2.371", "W -3.661 -1.298 -2.372", "W -0.011 3.892 -2.377", "W 0.008 -3.897 -2.377", "W -0.002 -0.002 -4.605", "W 3.209 2.582 2.305", "W -3.213 -2.588 2.305", "W 4.149 0.001 2.362", "W -0.465 1.299 4.588", "W 0.461 -1.303 4.589"], "at_the_reference": ["Ca 0.000 0.000 0.000", "W -0.942 2.646 -0.002", "W 2.811 -0.007 -0.003", "W 0.940 -2.650 -0.002", "W -2.812 0.003 -0.002", "W 0.938 1.323 2.298", "W 0.938 1.324 -2.299", "W -0.939 -1.327 2.299", "W -0.940 -1.329 -2.300", "W -1.831 1.293 -2.252", "W 1.831 -1.297 -2.251", "W -1.833 1.294 2.253", "W 1.832 -1.297 2.253", "W 1.837 2.596 -0.002", "W -1.838 -2.599 -0.003", "W 3.659 -2.589 -0.002", "W -0.003 3.888 -2.247", "W -0.003 3.888 2.248", "W 3.668 1.291 -2.247", "W 3.669 1.291 2.247", "W 0.003 -3.891 -2.247", "W -3.669 -1.295 -2.248", "W 0.003 -3.891 2.247", "W -3.669 -1.295 2.248", "W -0.001 -0.001 4.498", "W 0.000 -0.002 -4.500"]}, "notes_on_the_results": {"doubts": ["The two farthest sites differ by 0.035 eV, or 4% of the largest energy near the fault, so the reference is that uncertain."]}, "run_times": ["r²SCAN relaxation of the perfect crystal, in the DFT code (1 atoms): 11 s on 8 vCPUs (AMD EPYC).", "r²SCAN single points of the perfect crystal, in the DFT code (10 atoms): 65 s on 8 vCPUs (AMD EPYC).", "r²SCAN relaxations and single points along a slip, in the DFT code (10 atoms): 634 s on 16 vCPUs (AMD EPYC).", "a search of a guest's sites and forms on the learned potential PET-MAD (120 atoms): 25 s on 16 vCPUs (Intel Xeon).", "r²SCAN runs of the wide cell without a guest, in the DFT code, 2 runs (120 atoms): 217 to 864 s each on 16 vCPUs (AMD EPYC, Intel Xeon).", "r²SCAN relaxation and single point of a guest at one site, in the DFT code, 5 runs (120 atoms): 1,333 to 2,619 s each on 16 vCPUs (AMD EPYC 9755, Intel Xeon).", "PBEsol search for the perfect crystal's volume, in the DFT code (1 atoms): 5 s on 8 vCPUs (AMD EPYC).", "PBEsol single points on r²SCAN's structures, in the DFT code, 3 runs (120 atoms): 840 to 1,251 s each on 16 vCPUs (AMD EPYC 9755, Intel Xeon 6975P-C).", "RPBE search for the perfect crystal's volume, in the DFT code (1 atoms): 5 s on 8 vCPUs (AMD EPYC).", "RPBE single points on r²SCAN's structures, in the DFT code, 3 runs (120 atoms): 843 to 1,261 s each on 16 vCPUs (AMD EPYC 9755, Intel Xeon 6975P-C)."]}